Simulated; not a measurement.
{"series": "On oxides, COCl₂ hands one Cl to a metal atom, while the rest of it bonds to an O atom", "what_changes": "the surface", "about": "These values are gathered from the members' own records, and the series may have further members that aren't given here. A pair of members is compared in the methods that have both. The methods disagree on it if two put it in opposite orders, each by more than any stated margin, and it's otherwise too close to tell if one is within that margin. Signs are counted likewise. A percentage is null where the mean size is within the margin. Agreement between methods doesn't show that they're right.", "quantities": [{"quantity": "the barrier from the lowest earlier minimum on the surface to the saddle, in eV", "methods_and_checks": [{"for": ["amorphous SiO₂ with 1.4 free OH per nm²"], "about": "A model of a step in thermal atomic layer etching. Materials and reagents are varied systematically, so this pair needn't be a known or workable etch. A star marks what is bound to the surface. Each gas is the one written molecule, though some would condense or form dimers, as those of Al and Ga do strongly. Plane-wave PAW DFT on slabs in the DFT code, with no zero-point terms. A learned potential proposed the structures, r²SCAN+rVV10 converged them, and any other method is a single point on those. This sort of step hasn't been checked against measurements on surfaces. RPBE has no dispersion term, so can put a state that dispersion binds, as it does a large adsorbed molecule, far too high. The methods' agreement is therefore also counted without it. A value “on a cluster” is a hybrid's on the slab, corrected to the named method on a cluster that is cut from it, and so isn't independent of that hybrid's. A search with twice the effort and another seed led DFT to a highest saddle or a product over 0.1 eV lower in 8 of 28 repeated cases (by up to 1.19 eV), and to another sort of outcome in 3. On bare oxides alone, it found a lower one in 4 of 7. Products in which the halogen has also taken the site of one of the surface's O weren't sought, so the series leave out the few that turned up. "}, {"for": ["bare MgO(100)", "bare amorphous Al₂O₃", "bare amorphous HfO₂", "bare monoclinic HfO₂(-111)", "bare monoclinic ZrO₂(-111)", "bare rutile SnO₂(110)", "bare rutile TiO₂(110)", "bare wurtzite ZnO(10-10)", "bare α-Al₂O₃(0001)", "bare α-MoO₃(010)", "bare β-Ga₂O₃(010)"], "about": "A model of a step in thermal atomic layer etching. Materials and reagents are varied systematically, so this pair needn't be a known or workable etch. A star marks what is bound to the surface. Each gas is the one written molecule, though some would condense or form dimers, as those of Al and Ga do strongly. Plane-wave PAW DFT on slabs in the DFT code, with no zero-point terms. A learned potential proposed the structures, r²SCAN+rVV10 converged them, and any other method is a single point on those. This sort of step hasn't been checked against measurements on surfaces. RPBE has no dispersion term, so can put a state that dispersion binds, as it does a large adsorbed molecule, far too high. The methods' agreement is therefore also counted without it. A search with twice the effort and another seed led DFT to a highest saddle or a product over 0.1 eV lower in 8 of 28 repeated cases (by up to 1.19 eV), and to another sort of outcome in 3. On bare oxides alone, it found a lower one in 4 of 7. Products in which the halogen has also taken the site of one of the surface's O weren't sought, so the series leave out the few that turned up. "}], "members": [{"member": "amorphous SiO₂ with 1.4 free OH per nm²", "note": "O* + COCl₂ → O–COCl* + Cl*. C goes to a bridging O of the same Si atom. The reacting Si is in a strained three-membered ring, so it's probably more reactive than most of a silica surface. It's on the prepared surface, which can rebuild to a lower form. Its own record lists a doubt.", "r²SCAN+rVV10": 1.53, "CCSD(T) on a cluster": 1.85, "HSE06-D3(BJ)": 1.67, "rev-vdW-DF2": 1.54, "RPBE": 1.57, "ωB97M-V": 1.71}, {"member": "bare MgO(100)", "note": "O* + COCl₂ → O–COCl* + Cl*. C goes to a bridging O of the same Mg atom. No path was found."}, {"member": "bare amorphous Al₂O₃", "note": "No reliable value was found."}, {"member": "bare amorphous HfO₂", "note": "O* + COCl₂ → O–COCl* + Cl*. C goes to a bridging O that isn't bonded to that Hf atom. Its own record lists a doubt.", "r²SCAN+rVV10": 0.41, "HSE06-D3(BJ)": 0.47, "rev-vdW-DF2": 0.35, "RPBE": 0.27, "ωB97M-V": 0.54}, {"member": "bare monoclinic HfO₂(-111)", "note": "O* + COCl₂ → O–COCl* + Cl*. C goes to a bridging O of the same Hf atom. Its path's highest saddle is another motion's."}, {"member": "bare monoclinic ZrO₂(-111)", "note": "O* + COCl₂ → O–COCl* + Cl*. C goes to a bridging O of the same Zr atom. Its own record lists a doubt.", "r²SCAN+rVV10": 0.18, "HSE06-D3(BJ)": 0.17, "rev-vdW-DF2": 0.18, "RPBE": 0.23, "ωB97M-V": 0.2}, {"member": "bare rutile SnO₂(110)", "note": "O* + COCl₂ → O–COCl* + Cl*. C goes to a bridging O that isn't bonded to that Sn atom. Its own record lists a doubt.", "r²SCAN+rVV10": 0.16, "HSE06-D3(BJ)": 0.24, "rev-vdW-DF2": 0.18, "RPBE": 0.39}, {"member": "bare rutile TiO₂(110)", "note": "O* + COCl₂ → O–COCl* + Cl*. C goes to a bridging O that isn't bonded to that Ti atom. Its own record lists a doubt.", "r²SCAN+rVV10": 0.6, "HSE06-D3(BJ)": 0.65, "rev-vdW-DF2": 0.6, "RPBE": 0.88, "ωB97M-V": 0.71}, {"member": "bare wurtzite ZnO(10-10)", "note": "O* + COCl₂ → O–COCl* + Cl*. C goes to a bridging O of the same Zn atom.", "r²SCAN+rVV10": 0.06, "HSE06-D3(BJ)": 0.09, "rev-vdW-DF2": 0.05, "RPBE": 0.18, "ωB97M-V": 0.11}, {"member": "bare α-Al₂O₃(0001)", "note": "O* + COCl₂ → O–COCl* + Cl*. C goes to a bridging O of the same Al atom. Its own record lists a doubt. It counts from the gas bound at another site.", "r²SCAN+rVV10": 0.69, "HSE06-D3(BJ)": 0.83, "rev-vdW-DF2": 0.63, "RPBE": 0.87, "ωB97M-V": 0.92}, {"member": "bare α-MoO₃(010)", "note": "O* + COCl₂ → O–COCl* + Cl*. C goes to a terminal O of the same Mo atom. HSE06-D3(BJ) is less sure here. Its own record lists a doubt.", "r²SCAN+rVV10": 1.71, "HSE06-D3(BJ)": 2.0, "rev-vdW-DF2": 1.66, "RPBE": 2.16, "ωB97M-V": 2.09}, {"member": "bare β-Ga₂O₃(010)", "note": "O* + COCl₂ → O–COCl* + Cl*. C goes to a bridging O of the same Ga atom. It's on the prepared surface, which can rebuild to a lower form.", "r²SCAN+rVV10": 0.26, "HSE06-D3(BJ)": 0.33, "rev-vdW-DF2": 0.23, "RPBE": 0.36, "ωB97M-V": 0.38}], "agreement": {"margin": 0.03, "all methods but CCSD(T) on a cluster and RPBE": {"on_each_member's_sign": {"agree": 9, "disagree": 0}, "on_each_pair's_order": {"agree": 34, "disagree": 0, "too_close_to_tell": 2}}, "all methods": {"on_each_member's_sign": {"agree": 9, "disagree": 0}, "on_each_pair's_order": {"agree": 31, "disagree": 2, "too_close_to_tell": 3}}, "HSE06-D3(BJ) against r²SCAN+rVV10": {"on_each_member's_sign": {"agree": 9, "disagree": 0}, "on_each_pair's_order": {"agree": 35, "disagree": 0, "too_close_to_tell": 1}, "mean_difference": 0.0944, "mean_absolute_difference_as_percent_of_the_mean_size": 15.5, "mean_absolute_difference_in_changes_between_members_as_percent_of_their_mean_size": 14.3}, "rev-vdW-DF2 against r²SCAN+rVV10": {"on_each_member's_sign": {"agree": 9, "disagree": 0}, "on_each_pair's_order": {"agree": 34, "disagree": 0, "too_close_to_tell": 2}, "mean_difference": -0.02, "mean_absolute_difference_as_percent_of_the_mean_size": 4.3, "mean_absolute_difference_in_changes_between_members_as_percent_of_their_mean_size": 5.5}, "ωB97M-V against r²SCAN+rVV10": {"on_each_member's_sign": {"agree": 8, "disagree": 0}, "on_each_pair's_order": {"agree": 28, "disagree": 0}, "mean_difference": 0.152, "mean_absolute_difference_as_percent_of_the_mean_size": 22.4, "mean_absolute_difference_in_changes_between_members_as_percent_of_their_mean_size": 18.4}, "RPBE against r²SCAN+rVV10": {"on_each_member's_sign": {"agree": 9, "disagree": 0}, "on_each_pair's_order": {"agree": 31, "disagree": 2, "too_close_to_tell": 3}, "mean_difference": 0.146, "mean_absolute_difference_as_percent_of_the_mean_size": 28.4, "mean_absolute_difference_in_changes_between_members_as_percent_of_their_mean_size": 29.2}}}, {"quantity": "the largest rise on the whole way from the reactants to the products, any desorption included, in eV", "methods_and_checks": [{"for": ["amorphous SiO₂ with 1.4 free OH per nm²"], "about": "A model of a step in thermal atomic layer etching. Materials and reagents are varied systematically, so this pair needn't be a known or workable etch. A star marks what is bound to the surface. Each gas is the one written molecule, though some would condense or form dimers, as those of Al and Ga do strongly. Plane-wave PAW DFT on slabs in the DFT code, with no zero-point terms. A learned potential proposed the structures, r²SCAN+rVV10 converged them, and any other method is a single point on those. This sort of step hasn't been checked against measurements on surfaces. RPBE has no dispersion term, so can put a state that dispersion binds, as it does a large adsorbed molecule, far too high. The methods' agreement is therefore also counted without it. A value “on a cluster” is a hybrid's on the slab, corrected to the named method on a cluster that is cut from it, and so isn't independent of that hybrid's. A search with twice the effort and another seed led DFT to a highest saddle or a product over 0.1 eV lower in 8 of 28 repeated cases (by up to 1.19 eV), and to another sort of outcome in 3. On bare oxides alone, it found a lower one in 4 of 7. Products in which the halogen has also taken the site of one of the surface's O weren't sought, so the series leave out the few that turned up. "}, {"for": ["bare MgO(100)", "bare amorphous Al₂O₃", "bare amorphous HfO₂", "bare monoclinic HfO₂(-111)", "bare monoclinic ZrO₂(-111)", "bare rutile SnO₂(110)", "bare rutile TiO₂(110)", "bare wurtzite ZnO(10-10)", "bare α-Al₂O₃(0001)", "bare α-MoO₃(010)", "bare β-Ga₂O₃(010)"], "about": "A model of a step in thermal atomic layer etching. Materials and reagents are varied systematically, so this pair needn't be a known or workable etch. A star marks what is bound to the surface. Each gas is the one written molecule, though some would condense or form dimers, as those of Al and Ga do strongly. Plane-wave PAW DFT on slabs in the DFT code, with no zero-point terms. A learned potential proposed the structures, r²SCAN+rVV10 converged them, and any other method is a single point on those. This sort of step hasn't been checked against measurements on surfaces. RPBE has no dispersion term, so can put a state that dispersion binds, as it does a large adsorbed molecule, far too high. The methods' agreement is therefore also counted without it. A search with twice the effort and another seed led DFT to a highest saddle or a product over 0.1 eV lower in 8 of 28 repeated cases (by up to 1.19 eV), and to another sort of outcome in 3. On bare oxides alone, it found a lower one in 4 of 7. Products in which the halogen has also taken the site of one of the surface's O weren't sought, so the series leave out the few that turned up. "}], "members": [{"member": "amorphous SiO₂ with 1.4 free OH per nm²", "note": "O* + COCl₂ → O–COCl* + Cl*. C goes to a bridging O of the same Si atom. The reacting Si is in a strained three-membered ring, so it's probably more reactive than most of a silica surface. It's on the prepared surface, which can rebuild to a lower form. Its own record lists a doubt.", "r²SCAN+rVV10": 1.53, "CCSD(T) on a cluster": 1.85, "HSE06-D3(BJ)": 1.67, "rev-vdW-DF2": 1.54, "RPBE": 1.94, "ωB97M-V": 1.71}, {"member": "bare MgO(100)", "note": "O* + COCl₂ → O–COCl* + Cl*. C goes to a bridging O of the same Mg atom. No path was found."}, {"member": "bare amorphous Al₂O₃", "note": "No reliable value was found."}, {"member": "bare amorphous HfO₂", "note": "O* + COCl₂ → O–COCl* + Cl*. C goes to a bridging O that isn't bonded to that Hf atom. Its own record lists a doubt.", "r²SCAN+rVV10": 0.41, "HSE06-D3(BJ)": 0.47, "rev-vdW-DF2": 0.35, "RPBE": 0.27, "ωB97M-V": 0.54}, {"member": "bare monoclinic HfO₂(-111)", "note": "O* + COCl₂ → O–COCl* + Cl*. C goes to a bridging O of the same Hf atom. Its path's highest saddle is another motion's."}, {"member": "bare monoclinic ZrO₂(-111)", "note": "O* + COCl₂ → O–COCl* + Cl*. C goes to a bridging O of the same Zr atom. Its own record lists a doubt.", "r²SCAN+rVV10": 0.18, "HSE06-D3(BJ)": 0.17, "rev-vdW-DF2": 0.18, "RPBE": 0.43, "ωB97M-V": 0.2}, {"member": "bare rutile SnO₂(110)", "note": "O* + COCl₂ → O–COCl* + Cl*. C goes to a bridging O that isn't bonded to that Sn atom. Its own record lists a doubt.", "r²SCAN+rVV10": 0.16, "HSE06-D3(BJ)": 0.24, "rev-vdW-DF2": 0.18, "RPBE": 0.39}, {"member": "bare rutile TiO₂(110)", "note": "O* + COCl₂ → O–COCl* + Cl*. C goes to a bridging O that isn't bonded to that Ti atom. Its own record lists a doubt.", "r²SCAN+rVV10": 0.6, "HSE06-D3(BJ)": 0.65, "rev-vdW-DF2": 0.6, "RPBE": 1.02, "ωB97M-V": 0.71}, {"member": "bare wurtzite ZnO(10-10)", "note": "O* + COCl₂ → O–COCl* + Cl*. C goes to a bridging O of the same Zn atom.", "r²SCAN+rVV10": 0.06, "HSE06-D3(BJ)": 0.09, "rev-vdW-DF2": 0.05, "RPBE": 0.29, "ωB97M-V": 0.11}, {"member": "bare α-Al₂O₃(0001)", "note": "O* + COCl₂ → O–COCl* + Cl*. C goes to a bridging O of the same Al atom. Its own record lists a doubt. It counts from the gas bound at another site.", "r²SCAN+rVV10": 0.69, "HSE06-D3(BJ)": 0.83, "rev-vdW-DF2": 0.63, "RPBE": 0.87, "ωB97M-V": 0.92}, {"member": "bare α-MoO₃(010)", "note": "O* + COCl₂ → O–COCl* + Cl*. C goes to a terminal O of the same Mo atom. HSE06-D3(BJ) is less sure here. Its own record lists a doubt.", "r²SCAN+rVV10": 1.71, "HSE06-D3(BJ)": 2.0, "rev-vdW-DF2": 1.66, "RPBE": 2.47, "ωB97M-V": 2.09}, {"member": "bare β-Ga₂O₃(010)", "note": "O* + COCl₂ → O–COCl* + Cl*. C goes to a bridging O of the same Ga atom. It's on the prepared surface, which can rebuild to a lower form.", "r²SCAN+rVV10": 0.26, "HSE06-D3(BJ)": 0.33, "rev-vdW-DF2": 0.23, "RPBE": 0.47, "ωB97M-V": 0.38}], "agreement": {"margin": 0.03, "all methods but CCSD(T) on a cluster and RPBE": {"on_each_member's_sign": {"agree": 9, "disagree": 0}, "on_each_pair's_order": {"agree": 34, "disagree": 0, "too_close_to_tell": 2}}, "all methods": {"on_each_member's_sign": {"agree": 9, "disagree": 0}, "on_each_pair's_order": {"agree": 30, "disagree": 5, "too_close_to_tell": 1}}, "HSE06-D3(BJ) against r²SCAN+rVV10": {"on_each_member's_sign": {"agree": 9, "disagree": 0}, "on_each_pair's_order": {"agree": 35, "disagree": 0, "too_close_to_tell": 1}, "mean_difference": 0.0944, "mean_absolute_difference_as_percent_of_the_mean_size": 15.5, "mean_absolute_difference_in_changes_between_members_as_percent_of_their_mean_size": 14.3}, "rev-vdW-DF2 against r²SCAN+rVV10": {"on_each_member's_sign": {"agree": 9, "disagree": 0}, "on_each_pair's_order": {"agree": 34, "disagree": 0, "too_close_to_tell": 2}, "mean_difference": -0.02, "mean_absolute_difference_as_percent_of_the_mean_size": 4.3, "mean_absolute_difference_in_changes_between_members_as_percent_of_their_mean_size": 5.5}, "ωB97M-V against r²SCAN+rVV10": {"on_each_member's_sign": {"agree": 8, "disagree": 0}, "on_each_pair's_order": {"agree": 28, "disagree": 0}, "mean_difference": 0.152, "mean_absolute_difference_as_percent_of_the_mean_size": 22.4, "mean_absolute_difference_in_changes_between_members_as_percent_of_their_mean_size": 18.4}, "RPBE against r²SCAN+rVV10": {"on_each_member's_sign": {"agree": 9, "disagree": 0}, "on_each_pair's_order": {"agree": 30, "disagree": 4, "too_close_to_tell": 2}, "mean_difference": 0.283, "mean_absolute_difference_as_percent_of_the_mean_size": 50.5, "mean_absolute_difference_in_changes_between_members_as_percent_of_their_mean_size": 39.3}}}, {"quantity": "the saddle's energy from the gas, in eV", "methods_and_checks": [{"for": ["amorphous SiO₂ with 1.4 free OH per nm²"], "about": "A model of a step in thermal atomic layer etching. Materials and reagents are varied systematically, so this pair needn't be a known or workable etch. A star marks what is bound to the surface. Each gas is the one written molecule, though some would condense or form dimers, as those of Al and Ga do strongly. Plane-wave PAW DFT on slabs in the DFT code, with no zero-point terms. A learned potential proposed the structures, r²SCAN+rVV10 converged them, and any other method is a single point on those. This sort of step hasn't been checked against measurements on surfaces. RPBE has no dispersion term, so can put a state that dispersion binds, as it does a large adsorbed molecule, far too high. The methods' agreement is therefore also counted without it. A value “on a cluster” is a hybrid's on the slab, corrected to the named method on a cluster that is cut from it, and so isn't independent of that hybrid's. A search with twice the effort and another seed led DFT to a highest saddle or a product over 0.1 eV lower in 8 of 28 repeated cases (by up to 1.19 eV), and to another sort of outcome in 3. On bare oxides alone, it found a lower one in 4 of 7. Products in which the halogen has also taken the site of one of the surface's O weren't sought, so the series leave out the few that turned up. "}, {"for": ["bare MgO(100)", "bare amorphous Al₂O₃", "bare amorphous HfO₂", "bare monoclinic HfO₂(-111)", "bare monoclinic ZrO₂(-111)", "bare rutile SnO₂(110)", "bare rutile TiO₂(110)", "bare wurtzite ZnO(10-10)", "bare α-Al₂O₃(0001)", "bare α-MoO₃(010)", "bare β-Ga₂O₃(010)"], "about": "A model of a step in thermal atomic layer etching. Materials and reagents are varied systematically, so this pair needn't be a known or workable etch. A star marks what is bound to the surface. Each gas is the one written molecule, though some would condense or form dimers, as those of Al and Ga do strongly. Plane-wave PAW DFT on slabs in the DFT code, with no zero-point terms. A learned potential proposed the structures, r²SCAN+rVV10 converged them, and any other method is a single point on those. This sort of step hasn't been checked against measurements on surfaces. RPBE has no dispersion term, so can put a state that dispersion binds, as it does a large adsorbed molecule, far too high. The methods' agreement is therefore also counted without it. A search with twice the effort and another seed led DFT to a highest saddle or a product over 0.1 eV lower in 8 of 28 repeated cases (by up to 1.19 eV), and to another sort of outcome in 3. On bare oxides alone, it found a lower one in 4 of 7. Products in which the halogen has also taken the site of one of the surface's O weren't sought, so the series leave out the few that turned up. "}], "members": [{"member": "amorphous SiO₂ with 1.4 free OH per nm²", "note": "O* + COCl₂ → O–COCl* + Cl*. C goes to a bridging O of the same Si atom. The reacting Si is in a strained three-membered ring, so it's probably more reactive than most of a silica surface. It's on the prepared surface, which can rebuild to a lower form. Its own record lists a doubt.", "r²SCAN+rVV10": 0.99, "CCSD(T) on a cluster": 1.27, "HSE06-D3(BJ)": 1.09, "rev-vdW-DF2": 1.07, "RPBE": 1.94, "ωB97M-V": 1.13}, {"member": "bare MgO(100)", "note": "O* + COCl₂ → O–COCl* + Cl*. C goes to a bridging O of the same Mg atom. No path was found."}, {"member": "bare amorphous Al₂O₃", "note": "No reliable value was found."}, {"member": "bare amorphous HfO₂", "note": "O* + COCl₂ → O–COCl* + Cl*. C goes to a bridging O that isn't bonded to that Hf atom. Its own record lists a doubt.", "r²SCAN+rVV10": -0.7, "HSE06-D3(BJ)": -0.63, "rev-vdW-DF2": -0.55, "RPBE": 0.29, "ωB97M-V": -0.61}, {"member": "bare monoclinic HfO₂(-111)", "note": "O* + COCl₂ → O–COCl* + Cl*. C goes to a bridging O of the same Hf atom. Its path's highest saddle is another motion's."}, {"member": "bare monoclinic ZrO₂(-111)", "note": "O* + COCl₂ → O–COCl* + Cl*. C goes to a bridging O of the same Zr atom. Its own record lists a doubt.", "r²SCAN+rVV10": -0.7, "HSE06-D3(BJ)": -0.69, "rev-vdW-DF2": -0.52, "RPBE": 0.43, "ωB97M-V": -0.71}, {"member": "bare rutile SnO₂(110)", "note": "O* + COCl₂ → O–COCl* + Cl*. C goes to a bridging O that isn't bonded to that Sn atom. Its own record lists a doubt.", "r²SCAN+rVV10": -0.91, "HSE06-D3(BJ)": -0.82, "rev-vdW-DF2": -0.63, "RPBE": 0.4}, {"member": "bare rutile TiO₂(110)", "note": "O* + COCl₂ → O–COCl* + Cl*. C goes to a bridging O that isn't bonded to that Ti atom. Its own record lists a doubt.", "r²SCAN+rVV10": -0.29, "HSE06-D3(BJ)": -0.25, "rev-vdW-DF2": -0.12, "RPBE": 1.02, "ωB97M-V": -0.21}, {"member": "bare wurtzite ZnO(10-10)", "note": "O* + COCl₂ → O–COCl* + Cl*. C goes to a bridging O of the same Zn atom.", "r²SCAN+rVV10": -0.78, "HSE06-D3(BJ)": -0.7, "rev-vdW-DF2": -0.58, "RPBE": 0.29, "ωB97M-V": -0.72}, {"member": "bare α-Al₂O₃(0001)", "note": "O* + COCl₂ → O–COCl* + Cl*. C goes to a bridging O of the same Al atom. Its own record lists a doubt.", "r²SCAN+rVV10": -0.31, "HSE06-D3(BJ)": -0.21, "rev-vdW-DF2": -0.22, "RPBE": 0.62, "ωB97M-V": -0.08}, {"member": "bare α-MoO₃(010)", "note": "O* + COCl₂ → O–COCl* + Cl*. C goes to a terminal O of the same Mo atom. HSE06-D3(BJ) is less sure here. Its own record lists a doubt.", "r²SCAN+rVV10": 1.35, "HSE06-D3(BJ)": 1.69, "rev-vdW-DF2": 1.41, "RPBE": 2.47, "ωB97M-V": 1.72}, {"member": "bare β-Ga₂O₃(010)", "note": "O* + COCl₂ → O–COCl* + Cl*. C goes to a bridging O of the same Ga atom. It's on the prepared surface, which can rebuild to a lower form.", "r²SCAN+rVV10": -0.76, "HSE06-D3(BJ)": -0.6, "rev-vdW-DF2": -0.52, "RPBE": 0.47, "ωB97M-V": -0.63}], "agreement": {"margin": 0.03, "all methods but CCSD(T) on a cluster and RPBE": {"on_each_member's_sign": {"agree": 9, "disagree": 0}, "on_each_pair's_order": {"agree": 29, "disagree": 2, "too_close_to_tell": 5}}, "all methods": {"on_each_member's_sign": {"agree": 2, "disagree": 7}, "on_each_pair's_order": {"agree": 26, "disagree": 6, "too_close_to_tell": 4}}, "HSE06-D3(BJ) against r²SCAN+rVV10": {"on_each_member's_sign": {"agree": 9, "disagree": 0}, "on_each_pair's_order": {"agree": 30, "disagree": 1, "too_close_to_tell": 5}, "mean_difference": 0.11, "mean_absolute_difference_as_percent_of_the_mean_size": 14.6, "mean_absolute_difference_in_changes_between_members_as_percent_of_their_mean_size": 11.2}, "rev-vdW-DF2 against r²SCAN+rVV10": {"on_each_member's_sign": {"agree": 9, "disagree": 0}, "on_each_pair's_order": {"agree": 30, "disagree": 0, "too_close_to_tell": 6}, "mean_difference": 0.161, "mean_absolute_difference_as_percent_of_the_mean_size": 21.4, "mean_absolute_difference_in_changes_between_members_as_percent_of_their_mean_size": 10.3}, "ωB97M-V against r²SCAN+rVV10": {"on_each_member's_sign": {"agree": 8, "disagree": 0}, "on_each_pair's_order": {"agree": 22, "disagree": 1, "too_close_to_tell": 5}, "mean_difference": 0.136, "mean_absolute_difference_as_percent_of_the_mean_size": 18.9, "mean_absolute_difference_in_changes_between_members_as_percent_of_their_mean_size": 14.8}, "RPBE against r²SCAN+rVV10": {"on_each_member's_sign": {"agree": 2, "disagree": 7}, "on_each_pair's_order": {"agree": 27, "disagree": 4, "too_close_to_tell": 5}, "mean_difference": 1.12, "mean_absolute_difference_as_percent_of_the_mean_size": 147.9, "mean_absolute_difference_in_changes_between_members_as_percent_of_their_mean_size": 20.0}}}, {"quantity": "the adsorption energy, in eV", "methods_and_checks": [{"for": ["amorphous SiO₂ with 1.4 free OH per nm²"], "about": "A model of a step in thermal atomic layer etching. Materials and reagents are varied systematically, so this pair needn't be a known or workable etch. A star marks what is bound to the surface. Each gas is the one written molecule, though some would condense or form dimers, as those of Al and Ga do strongly. Plane-wave PAW DFT on slabs in the DFT code, with no zero-point terms. A learned potential proposed the structures, r²SCAN+rVV10 converged them, and any other method is a single point on those. This sort of step hasn't been checked against measurements on surfaces. RPBE has no dispersion term, so can put a state that dispersion binds, as it does a large adsorbed molecule, far too high. The methods' agreement is therefore also counted without it. A value “on a cluster” is a hybrid's on the slab, corrected to the named method on a cluster that is cut from it, and so isn't independent of that hybrid's. A search with twice the effort and another seed led DFT to a highest saddle or a product over 0.1 eV lower in 8 of 28 repeated cases (by up to 1.19 eV), and to another sort of outcome in 3. On bare oxides alone, it found a lower one in 4 of 7. Products in which the halogen has also taken the site of one of the surface's O weren't sought, so the series leave out the few that turned up. "}, {"for": ["bare MgO(100)", "bare amorphous Al₂O₃", "bare amorphous HfO₂", "bare monoclinic HfO₂(-111)", "bare monoclinic ZrO₂(-111)", "bare rutile SnO₂(110)", "bare rutile TiO₂(110)", "bare wurtzite ZnO(10-10)", "bare α-Al₂O₃(0001)", "bare α-MoO₃(010)", "bare β-Ga₂O₃(010)"], "about": "A model of a step in thermal atomic layer etching. Materials and reagents are varied systematically, so this pair needn't be a known or workable etch. A star marks what is bound to the surface. Each gas is the one written molecule, though some would condense or form dimers, as those of Al and Ga do strongly. Plane-wave PAW DFT on slabs in the DFT code, with no zero-point terms. A learned potential proposed the structures, r²SCAN+rVV10 converged them, and any other method is a single point on those. This sort of step hasn't been checked against measurements on surfaces. RPBE has no dispersion term, so can put a state that dispersion binds, as it does a large adsorbed molecule, far too high. The methods' agreement is therefore also counted without it. A search with twice the effort and another seed led DFT to a highest saddle or a product over 0.1 eV lower in 8 of 28 repeated cases (by up to 1.19 eV), and to another sort of outcome in 3. On bare oxides alone, it found a lower one in 4 of 7. Products in which the halogen has also taken the site of one of the surface's O weren't sought, so the series leave out the few that turned up. "}], "members": [{"member": "amorphous SiO₂ with 1.4 free OH per nm²", "note": "O* + COCl₂ → O–COCl* + Cl*. The reacting Si is in a strained three-membered ring, so it's probably more reactive than most of a silica surface. It's on the prepared surface, which can rebuild to a lower form. Its own record lists a doubt.", "r²SCAN+rVV10": -0.54, "CCSD(T) on a cluster": -0.58, "HSE06-D3(BJ)": -0.58, "rev-vdW-DF2": -0.46, "RPBE": 0.37, "ωB97M-V": -0.58}, {"member": "bare MgO(100)", "note": "O* + COCl₂ → O–COCl* + Cl*.", "r²SCAN+rVV10": -0.52, "HSE06-D3(BJ)": -0.6, "rev-vdW-DF2": -0.37, "RPBE": 0.28, "ωB97M-V": -0.51}, {"member": "bare amorphous Al₂O₃", "note": "O* + COCl₂ → O–COCl* + Cl*. The gas is bound as an adduct, by its C to the surface's O. Its own record lists a doubt.", "r²SCAN+rVV10": -1.56, "HSE06-D3(BJ)": -1.65, "rev-vdW-DF2": -1.3, "RPBE": -0.49, "ωB97M-V": -1.55}, {"member": "bare amorphous HfO₂", "note": "O* + COCl₂ → O–COCl* + Cl*. Its own record lists a doubt.", "r²SCAN+rVV10": -1.12, "HSE06-D3(BJ)": -1.1, "rev-vdW-DF2": -0.9, "RPBE": 0.01, "ωB97M-V": -1.15}, {"member": "bare monoclinic HfO₂(-111)", "note": "O* + COCl₂ → O–COCl* + Cl*. Its own record lists a doubt. ", "r²SCAN+rVV10": -0.93, "HSE06-D3(BJ)": -0.87, "rev-vdW-DF2": -0.72, "RPBE": 0.19, "ωB97M-V": -0.95}, {"member": "bare monoclinic ZrO₂(-111)", "note": "O* + COCl₂ → O–COCl* + Cl*. Its own record lists a doubt. ", "r²SCAN+rVV10": -0.88, "HSE06-D3(BJ)": -0.86, "rev-vdW-DF2": -0.7, "RPBE": 0.19, "ωB97M-V": -0.91}, {"member": "bare rutile SnO₂(110)", "note": "O* + COCl₂ → O–COCl* + Cl*. The gas is bound as an adduct, by its C to the surface's O. Its own record lists a doubt.", "r²SCAN+rVV10": -1.25, "HSE06-D3(BJ)": -1.29, "rev-vdW-DF2": -0.9, "RPBE": 0.22}, {"member": "bare rutile TiO₂(110)", "note": "O* + COCl₂ → O–COCl* + Cl*. Its own record lists a doubt.", "r²SCAN+rVV10": -0.89, "HSE06-D3(BJ)": -0.9, "rev-vdW-DF2": -0.72, "RPBE": 0.14, "ωB97M-V": -0.92}, {"member": "bare wurtzite ZnO(10-10)", "note": "O* + COCl₂ → O–COCl* + Cl*.", "r²SCAN+rVV10": -0.83, "HSE06-D3(BJ)": -0.78, "rev-vdW-DF2": -0.64, "RPBE": 0.11, "ωB97M-V": -0.83}, {"member": "bare α-Al₂O₃(0001)", "note": "O* + COCl₂ → O–COCl* + Cl*. Its own record lists a doubt.", "r²SCAN+rVV10": -1.0, "HSE06-D3(BJ)": -1.05, "rev-vdW-DF2": -0.85, "RPBE": -0.25, "ωB97M-V": -1.0}, {"member": "bare α-MoO₃(010)", "note": "O* + COCl₂ → O–COCl* + Cl*. HSE06-D3(BJ) is less sure here. Its own record lists a doubt.", "r²SCAN+rVV10": -0.36, "HSE06-D3(BJ)": -0.32, "rev-vdW-DF2": -0.25, "RPBE": 0.31, "ωB97M-V": -0.36}, {"member": "bare β-Ga₂O₃(010)", "note": "O* + COCl₂ → O–COCl* + Cl*. It's on the prepared surface, which can rebuild to a lower form.", "r²SCAN+rVV10": -1.02, "HSE06-D3(BJ)": -0.92, "rev-vdW-DF2": -0.75, "RPBE": 0.11, "ωB97M-V": -1.01}], "agreement": {"margin": 0.03, "all methods but CCSD(T) on a cluster and RPBE": {"on_each_member's_sign": {"agree": 12, "disagree": 0}, "on_each_pair's_order": {"agree": 58, "disagree": 0, "too_close_to_tell": 8}}, "all methods": {"on_each_member's_sign": {"agree": 2, "disagree": 9, "too_close_to_tell": 1}, "on_each_pair's_order": {"agree": 45, "disagree": 11, "too_close_to_tell": 10}}, "HSE06-D3(BJ) against r²SCAN+rVV10": {"on_each_member's_sign": {"agree": 12, "disagree": 0}, "on_each_pair's_order": {"agree": 60, "disagree": 0, "too_close_to_tell": 6}, "mean_difference": -0.00167, "mean_absolute_difference_as_percent_of_the_mean_size": 5.5, "mean_absolute_difference_in_changes_between_members_as_percent_of_their_mean_size": 18.5}, "rev-vdW-DF2 against r²SCAN+rVV10": {"on_each_member's_sign": {"agree": 12, "disagree": 0}, "on_each_pair's_order": {"agree": 58, "disagree": 0, "too_close_to_tell": 8}, "mean_difference": 0.195, "mean_absolute_difference_as_percent_of_the_mean_size": 21.5, "mean_absolute_difference_in_changes_between_members_as_percent_of_their_mean_size": 22.5}, "ωB97M-V against r²SCAN+rVV10": {"on_each_member's_sign": {"agree": 11, "disagree": 0}, "on_each_pair's_order": {"agree": 51, "disagree": 0, "too_close_to_tell": 4}, "mean_difference": -0.0109, "mean_absolute_difference_as_percent_of_the_mean_size": 1.9, "mean_absolute_difference_in_changes_between_members_as_percent_of_their_mean_size": 6.0}, "RPBE against r²SCAN+rVV10": {"on_each_member's_sign": {"agree": 2, "disagree": 9, "too_close_to_tell": 1}, "on_each_pair's_order": {"agree": 46, "disagree": 10, "too_close_to_tell": 10}, "mean_difference": 1.01, "mean_absolute_difference_as_percent_of_the_mean_size": 110.9, "mean_absolute_difference_in_changes_between_members_as_percent_of_their_mean_size": 63.6}}}, {"quantity": "the reaction energy, in eV", "methods_and_checks": [{"for": ["amorphous SiO₂ with 1.4 free OH per nm²"], "about": "A model of a step in thermal atomic layer etching. Materials and reagents are varied systematically, so this pair needn't be a known or workable etch. A star marks what is bound to the surface. Each gas is the one written molecule, though some would condense or form dimers, as those of Al and Ga do strongly. Plane-wave PAW DFT on slabs in the DFT code, with no zero-point terms. A learned potential proposed the structures, r²SCAN+rVV10 converged them, and any other method is a single point on those. This sort of step hasn't been checked against measurements on surfaces. RPBE has no dispersion term, so can put a state that dispersion binds, as it does a large adsorbed molecule, far too high. The methods' agreement is therefore also counted without it. A value “on a cluster” is a hybrid's on the slab, corrected to the named method on a cluster that is cut from it, and so isn't independent of that hybrid's. A search with twice the effort and another seed led DFT to a highest saddle or a product over 0.1 eV lower in 8 of 28 repeated cases (by up to 1.19 eV), and to another sort of outcome in 3. On bare oxides alone, it found a lower one in 4 of 7. Products in which the halogen has also taken the site of one of the surface's O weren't sought, so the series leave out the few that turned up. "}, {"for": ["bare MgO(100)", "bare amorphous Al₂O₃", "bare amorphous HfO₂", "bare monoclinic HfO₂(-111)", "bare monoclinic ZrO₂(-111)", "bare rutile SnO₂(110)", "bare rutile TiO₂(110)", "bare wurtzite ZnO(10-10)", "bare α-Al₂O₃(0001)", "bare α-MoO₃(010)", "bare β-Ga₂O₃(010)"], "about": "A model of a step in thermal atomic layer etching. Materials and reagents are varied systematically, so this pair needn't be a known or workable etch. A star marks what is bound to the surface. Each gas is the one written molecule, though some would condense or form dimers, as those of Al and Ga do strongly. Plane-wave PAW DFT on slabs in the DFT code, with no zero-point terms. A learned potential proposed the structures, r²SCAN+rVV10 converged them, and any other method is a single point on those. This sort of step hasn't been checked against measurements on surfaces. RPBE has no dispersion term, so can put a state that dispersion binds, as it does a large adsorbed molecule, far too high. The methods' agreement is therefore also counted without it. A search with twice the effort and another seed led DFT to a highest saddle or a product over 0.1 eV lower in 8 of 28 repeated cases (by up to 1.19 eV), and to another sort of outcome in 3. On bare oxides alone, it found a lower one in 4 of 7. Products in which the halogen has also taken the site of one of the surface's O weren't sought, so the series leave out the few that turned up. "}], "members": [{"member": "amorphous SiO₂ with 1.4 free OH per nm²", "note": "O* + COCl₂ → O–COCl* + Cl*. The reacting Si is in a strained three-membered ring, so it's probably more reactive than most of a silica surface. It's on the prepared surface, which can rebuild to a lower form. It's to the lowest product that was found, and not the path's own. Its own record lists a doubt.", "r²SCAN+rVV10": -1.78, "HSE06-D3(BJ)": -1.83, "rev-vdW-DF2": -1.42, "RPBE": -0.56, "ωB97M-V": -1.78}, {"member": "bare MgO(100)", "note": "O* + COCl₂ → O–COCl* + Cl*.", "r²SCAN+rVV10": -1.54, "HSE06-D3(BJ)": -1.69, "rev-vdW-DF2": -1.22, "RPBE": -0.52, "ωB97M-V": -1.57}, {"member": "bare amorphous Al₂O₃", "note": "O* + COCl₂ → O–COCl* + Cl*. It's to the lowest product that was found, and not the path's own. In that product the ligand is mainly on another metal atom than the reacting one. Its own record lists a doubt.", "r²SCAN+rVV10": -3.17, "HSE06-D3(BJ)": -3.2, "rev-vdW-DF2": -2.88, "RPBE": -2.21, "ωB97M-V": -3.27}, {"member": "bare amorphous HfO₂", "note": "O* + COCl₂ → O–COCl* + Cl*. It's to the lowest product that was found, and not the path's own. Its own record lists a doubt.", "r²SCAN+rVV10": -3.86, "HSE06-D3(BJ)": -3.97, "rev-vdW-DF2": -3.35, "RPBE": -2.35, "ωB97M-V": -3.97}, {"member": "bare monoclinic HfO₂(-111)", "note": "O* + COCl₂ → O–COCl* + Cl*. It's to the lowest product that was found, and not the path's own. Its own record lists a doubt.", "r²SCAN+rVV10": -3.17, "HSE06-D3(BJ)": -3.21, "rev-vdW-DF2": -2.68, "RPBE": -1.5, "ωB97M-V": -3.31}, {"member": "bare monoclinic ZrO₂(-111)", "note": "O* + COCl₂ → O–COCl* + Cl*. Its own record lists a doubt.", "r²SCAN+rVV10": -2.94, "HSE06-D3(BJ)": -3.07, "rev-vdW-DF2": -2.51, "RPBE": -1.42, "ωB97M-V": -3.07}, {"member": "bare rutile SnO₂(110)", "note": "O* + COCl₂ → O–COCl* + Cl*. It's to the lowest product that was found, and not the path's own. Its own record lists a doubt.", "r²SCAN+rVV10": -3.05, "HSE06-D3(BJ)": -3.12, "rev-vdW-DF2": -2.52, "RPBE": -1.52}, {"member": "bare rutile TiO₂(110)", "note": "O* + COCl₂ → O–COCl* + Cl*. Its own record lists a doubt.", "r²SCAN+rVV10": -2.36, "HSE06-D3(BJ)": -2.41, "rev-vdW-DF2": -2.02, "RPBE": -0.89, "ωB97M-V": -2.42}, {"member": "bare wurtzite ZnO(10-10)", "note": "O* + COCl₂ → O–COCl* + Cl*.", "r²SCAN+rVV10": -3.1, "HSE06-D3(BJ)": -3.14, "rev-vdW-DF2": -2.72, "RPBE": -1.97, "ωB97M-V": -3.25}, {"member": "bare α-Al₂O₃(0001)", "note": "O* + COCl₂ → O–COCl* + Cl*. It's to the lowest product that was found, and not the path's own. Its own record lists a doubt.", "r²SCAN+rVV10": -2.54, "HSE06-D3(BJ)": -2.52, "rev-vdW-DF2": -2.38, "RPBE": -1.88, "ωB97M-V": -2.56}, {"member": "bare α-MoO₃(010)", "note": "O* + COCl₂ → O–COCl* + Cl*. HSE06-D3(BJ) is less sure here. Its own record lists a doubt.", "r²SCAN+rVV10": 0.29, "HSE06-D3(BJ)": 0.52, "rev-vdW-DF2": 0.49, "RPBE": 1.62, "ωB97M-V": 0.5}, {"member": "bare β-Ga₂O₃(010)", "note": "O* + COCl₂ → O–COCl* + Cl*. It's on the prepared surface, which can rebuild to a lower form. It's to the lowest product that was found, and not the path's own.", "r²SCAN+rVV10": -3.81, "HSE06-D3(BJ)": -3.9, "rev-vdW-DF2": -3.29, "RPBE": -2.49, "ωB97M-V": -3.89}], "agreement": {"margin": 0.03, "all methods but RPBE": {"on_each_member's_sign": {"agree": 12, "disagree": 0}, "on_each_pair's_order": {"agree": 61, "disagree": 2, "too_close_to_tell": 3}}, "all methods": {"on_each_member's_sign": {"agree": 12, "disagree": 0}, "on_each_pair's_order": {"agree": 56, "disagree": 6, "too_close_to_tell": 4}}, "HSE06-D3(BJ) against r²SCAN+rVV10": {"on_each_member's_sign": {"agree": 12, "disagree": 0}, "on_each_pair's_order": {"agree": 64, "disagree": 0, "too_close_to_tell": 2}, "mean_difference": -0.0425, "mean_absolute_difference_as_percent_of_the_mean_size": 3.2, "mean_absolute_difference_in_changes_between_members_as_percent_of_their_mean_size": 7.9}, "rev-vdW-DF2 against r²SCAN+rVV10": {"on_each_member's_sign": {"agree": 12, "disagree": 0}, "on_each_pair's_order": {"agree": 63, "disagree": 1, "too_close_to_tell": 2}, "mean_difference": 0.377, "mean_absolute_difference_as_percent_of_the_mean_size": 14.3, "mean_absolute_difference_in_changes_between_members_as_percent_of_their_mean_size": 11.8}, "ωB97M-V against r²SCAN+rVV10": {"on_each_member's_sign": {"agree": 11, "disagree": 0}, "on_each_pair's_order": {"agree": 53, "disagree": 0, "too_close_to_tell": 2}, "mean_difference": -0.0555, "mean_absolute_difference_as_percent_of_the_mean_size": 3.6, "mean_absolute_difference_in_changes_between_members_as_percent_of_their_mean_size": 8.0}, "RPBE against r²SCAN+rVV10": {"on_each_member's_sign": {"agree": 12, "disagree": 0}, "on_each_pair's_order": {"agree": 59, "disagree": 5, "too_close_to_tell": 2}, "mean_difference": 1.28, "mean_absolute_difference_as_percent_of_the_mean_size": 48.5, "mean_absolute_difference_in_changes_between_members_as_percent_of_their_mean_size": 27.4}}}]}